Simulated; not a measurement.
{"formula": "Ta2Ru5B2As", "space_group": "P4/mbm", "property": "orbital make-up of the electronic states", "method": {"name": "r²SCAN, with Löwdin's projections of the states", "program": "our DFT code", "known_error": "In our tests on 61 crystals, our DFT code and VASP agreed within 0.05 eV on a centre and 1 point on a share nine times in ten, but another choice of orbitals often changes a share by 10 to 60% of itself, and typically moves a centre by 0.1 eV, or by 0.3 for an early metal's d and 0.7 for a metal's p."}, "notes": ["Our DFT code projects the states on free atoms' orbitals, made orthogonal by Löwdin's method, and our own script averages over energy, so counts and shares are approximate.", "A shell's centre is the mean energy of the middle 80% of its filled states, over all its element's atoms, and its marks are the means around their 10% and 90% points. Its count includes its share of the bonds, so a formally empty shell has one too.", "Energies are from the Fermi level, and states are counted down to −12 eV, or −17 for Ta 5d, B 2p, As 4s and As 4p. A shell may have gaps between its marks, so its centre is a mean and needn't be a level. Weight in a distant band can pull a mark far out, and the centre too.", "Densities of states are of both spins, and are converged to about 5%, except beside narrow peaks and in dips. Those at the Fermi level are averaged over about 0.1 eV, so beside a steep edge they take in its tail.", "The rest of the states lies in shells that aren't named, such as most elements' outer s, or in no orbital, as between the atoms. Most metals' empty p shells aren't projected on, so their neighbours' counts and shares take in part of that weight.", "These states are calculated without spin–orbit coupling, which would split Ta 5d."], "values": {"filled_shells": {"Ta 5d": {"electrons_per_atom": 3.7, "centre_eV": -3.27, "lower_mark_eV": -6.3, "upper_mark_eV": -0.8}, "Ru 4d": {"electrons_per_atom": 7.2, "centre_eV": -3.46, "lower_mark_eV": -6.4, "upper_mark_eV": -1.3}, "B 2p": {"electrons_per_atom": 2.5, "centre_eV": -4.99, "lower_mark_eV": -7.1, "upper_mark_eV": -2.1}, "As 4s": {"electrons_per_atom": 1.5, "centre_eV": -13.04, "lower_mark_eV": -14.3, "upper_mark_eV": -7.5}, "As 4p": {"electrons_per_atom": 3.3, "centre_eV": -5.68, "lower_mark_eV": -7.9, "upper_mark_eV": -2.5}}, "states_at_the_fermi_level_per_eV_per_atom": 0.28, "mean_states_per_eV_per_atom_in_ranges_from_the_fermi_level": {"−1.5 to 0 eV": 0.46, "−0.3 to 0 eV": 0.29, "0 to 0.3 eV": 0.28, "0 to 1.5 eV": 0.66}, "shares_at_the_fermi_level_percent": {"Ru 4d": 45, "Ta 5d": 35, "As 4s": 5, "B 2p": 4, "As 4p": 4, "the rest": 7}, "states_at_the_fermi_level_per_eV_per_atom_of_its_element": {"Ta 5d": 0.48, "Ru 4d": 0.25, "B 2p": 0.061, "As 4s": 0.13, "As 4p": 0.11}}, "structure": {"cell": {"a": 9.268, "c": 2.96}, "sites": [["Ta", "4g", 0.1755, 0.6755, 0], ["Ru", "2c", 0, 0.5, 0.5], ["Ru", "8j", 0.0693, 0.2129, 0.5], ["B", "4g", 0.376, 0.876, 0], ["As", "2a", 0, 0, 0]], "relaxed_in": "r²SCAN", "starting_structure": "a guess, made by putting other elements into another crystal's structure, and relaxing or resizing it with learned potentials"}, "ground_state": {"method": "r²SCAN", "program": "our DFT code", "energy_above_hull_meV_per_atom": 0, "magnetic_order": "none"}, "notes_on_the_results": {"notes": ["Within 1.5 eV of the Fermi level the density of states, per eV and atom and averaged over about 0.1 eV, is highest (1.20) at +1.10 eV. Within 1.5 eV of the Fermi level it is lowest (0.26) at +0.20 eV."]}, "run_times": {"this_property": ["Our DFT code, r²SCAN single point with density of states (20 atoms, 192 k-points, 1,078-point k-mesh for the density of states): 31 s on 16 vCPUs (AMD EPYC)."]}}